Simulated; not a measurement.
{"property": "structure and energy of a dislocation's core", "host": "GaP", "host_structure": "zinc-blende", "dislocation": "Frank partial of vacancy type", "burgers_vector": "1/3⟨111⟩, 3.15 Å long", "line": "⟨110⟩", "fault_plane": "{111}", "form": "a bonding that a classical potential proposed, split or spread over 7 Å", "series": "The Frank partial of vacancy type by host and by form, and the dislocations of GaP.", "cell": "A periodic cell of 308 atoms, 7.7 Å long along the line, has two straight dislocations of opposite sign, joined by a ribbon of intrinsic stacking fault. Each lies 17 Å from the nearest other, and the cell was strained to cancel its mean stress, except along the line. The two cores are chemically unlike, and can carry opposite charges, which shifts each one's electrostatic potential.", "method": "Plane-wave PAW DFT, at 0 K, with no vibrations or spin–orbit coupling. Every run has a cutoff of 330 eV (the middle of its fade, and below the program's default for many elements) and Gaussian smearing of 0.01 eV. r²SCAN relaxed the structures, at its own lattice. The values in HSE06 and a dielectric-dependent r²SCAN hybrid (10.7% exact exchange, which is 1/ε∞ in r²SCAN) are single points on those. Each supercell's energy follows the DFT code's search for lower electronic states, magnetic ones included. Forces are under 0.005 eV/Å on a 1×1×2 k-mesh that is shifted by a quarter step. The final energies and bands are on Γ-centred meshes, of 1×1×6 in r²SCAN, and 1×1×4 in HSE06 and the dielectric-dependent r²SCAN hybrid.", "search": "Classical potentials, fitted to other crystals of this sort or to this one, relaxed 7346 starts from elasticity, some after heating. DFT relaxed 3 of their low or well-known forms. The learned potential PET-MAD then relaxed 480 random leaps from the lowest, and DFT relaxed 3 of its other forms. Only neutral, stoichiometric cells of this period were tried.", "definition": "Energies are for each Å of one dislocation, as the mean of the two. The excess is over the same atoms in the perfect crystal, and depends on this cell. The core's energy is that less the array's anisotropic elastic energy and the fault's, such that a lone dipole of width d along x has 2 E_core + 2 K ln(d/b) + γd. So it depends on the choice of b as the core's radius. The excess volume is the cell's over the crystal's for the same atoms, at the crystal's length along the line. Forms are compared by the core's energy, with r²SCAN's elastic and fault energies in every method.", "known_errors": "This kind of calculation missed its check against measurements. Only 4 of 11 HSE06 level depths were within a factor of 1.5 (median error 61%), and those of partials in CdTe, ZnSe and GaN, which charge each other in these cells, were 680–850% too deep. r²SCAN matched 9 of 11 imaged forms, no better than guessing, missing AlN's edge and GaN's mixed core. Two spacings in CdTe were 1% and 11% too wide. Energies and bond lengths are unchecked. For the lowest forms of 12 partials and Lomer dislocations, a cell with 1.8 times the atoms changed the core's energy by 0.005 eV/Å (2%) on average, and the array's HSE06 gap by 0.05 eV (5%). Split and metallic cores can change several times as much. In 19 random cases, twice as many leaps from another seed found a lower form twice, by up to 0.015 eV/Å (4%), and once missed the first search's, by 0.07 eV/Å (12%). In 58 tests of r²SCAN, PBEsol and RPBE on small cells, these settings gave forces within 0.5% of those at 600 eV with the default cores.", "doubts": ["Some of these results are doubtful; see the notes after them."], "excess_energy_eV_per_ang": {"r²SCAN": 1.08, "HSE06": 1.071, "dielectric-dependent r²SCAN hybrid": 1.114}, "agreement": "They span 0.043 eV/Å, or 4% of their mean size.", "in_r²SCAN": {"core_energy_eV_per_ang": 0.835, "elastic_energy_eV_per_ang": 0.213, "prefactor_K_eV_per_ang": 0.384, "fault_energy_mJ_per_m2": 47, "excess_volume_ang3_per_ang": 2.8, "crystal": {"lattice_ang": {"a": 5.452}, "stiffness_GPa": {"C11": 142, "C12": 61, "C44": 73}}}, "forms": {"energy_over_r²SCAN's_lowest_form_eV_per_ang": {"a bonding that the learned potential proposed, split or spread over 7 Å": {"r²SCAN": 0.0, "HSE06": 0.0, "dielectric-dependent r²SCAN hybrid": 0.0}, "a bonding that a classical potential proposed, split or spread over 7 Å": {"r²SCAN": 0.055, "HSE06": 0.058, "dielectric-dependent r²SCAN hybrid": 0.057}, "5/7 ring, with every atom fourfold (rings as seen along the line)": {"r²SCAN": 0.176, "HSE06": 0.2, "dielectric-dependent r²SCAN hybrid": 0.194}}, "agreement": "No method puts another form more than 0.005 eV/Å below r²SCAN's lowest.", "caution": "Some of these results are doubtful; see the notes after them.", "notes_on_the_results": {"caution": ["The forms' two cores ended from 21 to 24 Å apart along x. The elastic term makes up for that only roughly: one 60° core of Si differed by 0.06 eV/Å (18%) between 17 and 21 Å."]}}, "Kohn_Sham_levels": {"about": "In eV above the perfect crystal's valence edge, as the potential at the atoms farthest from the cores places it, and at the mesh's k-points. Each lowest_empty_level includes any fall that r²SCAN finds on a mesh with 3×3 points across the line, which catches valleys away from Γ. They include the shifts from the array's strain and its fault. Where has_gap is false, bands overlap or are partly filled. bands has up to four filled and four empty ones that reach into the gap (in a magnetic cell each is one spin's), each as its lowest and highest level, its filling, and at its end nearest mid-gap its shares within 2.3 bonds of the Ga core and the P core (where an even spread gives 0.11).", "r²SCAN": {"crystal's_gap": 1.85, "highest_filled_level": 0.4, "lowest_empty_level": 1.27, "has_gap": true}, "HSE06": {"crystal's_gap": 2.23, "highest_filled_level": 0.41, "lowest_empty_level": 1.71, "has_gap": true, "bands": [[0.05, 0.24, 1.0, 0.0, 0.85], [0.12, 0.41, 1.0, 0.01, 0.86], [1.72, 2.04, 0.0, 0.15, 0.23], [1.81, 2.28, 0.0, 0.72, 0.05], [2.01, 2.28, 0.0, 0.09, 0.53], [2.06, 2.34, 0.0, 0.13, 0.34]]}, "dielectric-dependent r²SCAN hybrid": {"crystal's_gap": 2.35, "highest_filled_level": 0.41, "lowest_empty_level": 1.78, "has_gap": true}}, "structure_in_r²SCAN": {"about": "z is along the line, and y normal to {111}. The atoms nearest to a core are given as element, x, y and z in Å from its middle, and Löwdin charge in e (less the cell's mean). Atoms count as bonded within 1.2 times the crystal's bond, and like ones that share no unlike neighbour within 1.22 times their covalent radii's sum and 1.4 bonds (1.5 if both lack a neighbour). A core is named after the element of most of its oddly bonded atoms.", "cell_ang": [[20.55, -20.39, -1.81], [19.41, 20.39, 1.86], [0.0, 0.0, 7.71]], "Ga core": {"period_ang": 7.71, "in_7.71_ang_of_line": {"rings_of_3_4_5_or_7_atoms": {"5": 5, "7": 5}, "atoms_without_their_four_usual_neighbours": {"Ga bonded to 1 Ga and 2 P": 2, "Ga bonded to 1 Ga and 3 P": 4}}, "shortest_and_longest_bonds_ang": {"Ga–P": [2.3, 2.5], "Ga–Ga": [2.46, 2.5]}, "least_and_greatest_bond_angle_deg": [90, 145], "least_and_greatest_Voronoi_volume_percent_over_the_crystal's": [-7.0, 19.7], "electron's_potential_energy_around_it_over_the_far_atoms'_eV": 0.04, "atoms": ["Ga -1.08 -0.20 6.50 0.15", "Ga -1.11 -0.20 2.68 0.15", "P -0.69 1.95 1.99 -0.08", "P -0.68 1.96 5.82 -0.09", "Ga -0.13 -2.18 7.59 0.00", "Ga -0.13 -2.19 3.74 -0.01", "Ga 1.54 2.44 5.12 0.00", "Ga 1.52 2.45 2.63 0.00", "P 1.16 -2.68 1.80 -0.09", "P 1.16 -2.68 5.66 -0.09", "P -3.24 -0.70 5.78 -0.11", "P -3.25 -0.70 1.93 -0.11", "Ga -1.77 2.83 0.04 0.11", "Ga -1.84 2.81 3.90 0.11", "P 3.40 1.07 1.92 -0.12", "P 3.42 1.06 5.76 -0.12", "Ga 3.30 -1.44 1.89 0.13", "Ga 3.31 -1.44 5.73 0.13", "P -2.08 -3.57 7.69 -0.11", "P -2.08 -3.57 3.83 -0.11", "Ga -4.30 0.08 7.71 0.09", "Ga -4.30 0.07 3.86 0.09", "Ga -3.26 -3.00 5.77 0.09", "Ga -3.26 -3.00 1.92 0.09"]}, "P core": {"period_ang": 7.71, "in_7.71_ang_of_line": {"rings_of_3_4_5_or_7_atoms": {"5": 5, "7": 5}, "atoms_without_their_four_usual_neighbours": {"P bonded to 2 Ga and 1 P": 2, "P bonded to 3 Ga and 1 P": 4}}, "shortest_and_longest_bonds_ang": {"Ga–P": [2.3, 2.51], "P–P": [2.23, 2.28]}, "least_and_greatest_bond_angle_deg": [82, 146], "least_and_greatest_Voronoi_volume_percent_over_the_crystal's": [-6.8, 19.6], "electron's_potential_energy_around_it_over_the_far_atoms'_eV": -0.02, "atoms": ["P 0.58 0.97 1.56 0.05", "P 0.59 0.97 5.42 0.05", "P 1.25 -0.67 0.20 -0.12", "P 1.26 -0.68 4.07 -0.12", "Ga -0.69 1.54 3.57 0.10", "Ga -0.70 1.54 7.41 0.11", "P -2.83 0.27 3.75 -0.12", "P -2.84 0.27 7.58 -0.12", "Ga 1.12 -2.99 0.29 0.10", "Ga 1.19 -2.98 4.36 0.08", "Ga 2.51 2.42 1.79 0.09", "Ga 2.51 2.42 5.65 0.09", "Ga 3.56 -0.40 0.10 0.08", "Ga 3.56 -0.39 3.95 0.08", "P -1.08 -3.54 4.81 0.00", "P -1.09 -3.54 7.09 0.00", "Ga -3.04 -2.20 3.99 0.13", "Ga -3.07 -2.21 7.64 0.12", "P -0.73 4.01 3.64 -0.13", "P -0.73 4.01 7.50 -0.13", "Ga -4.00 1.07 1.82 0.12", "P 3.69 1.88 7.60 -0.10", "P 3.70 1.89 3.74 -0.10", "Ga -4.02 1.09 5.68 0.12", "P 2.07 -3.88 2.27 -0.10"]}}, "notes_on_the_results": {"doubts": ["A core is split or spread over 7 Å, so its parts lie nearer to the other dislocation than its middle does, and its energy depends on this cell more than a compact one's."]}, "run_times": ["r²SCAN relaxations of a clean dipole's atoms and cell, in the DFT code, 3 runs (308 to 312 atoms): 1,090 to 1,619 s each on 16 vCPUs (AMD EPYC).", "r²SCAN band edges of a clean dipole, in the DFT code, 2 runs (308 atoms): 92 to 138 s each on 16 vCPUs (AMD EPYC).", "r²SCAN band edges of a clean dipole, in the DFT code (308 atoms): 41 s on one H200.", "r²SCAN single point of a clean dipole, with a search for lower electronic states, in the DFT code (308 atoms): 25 s on one H200.", "HSE06 single point of a clean dipole, with a search for lower electronic states, in the DFT code (308 atoms): 46 s on one H200.", "dielectric-dependent r²SCAN hybrid single point of a clean dipole, with a search for lower electronic states, in the DFT code (308 atoms): 72 s on one H100.", "r²SCAN relaxations of the stacking fault alone, in the DFT code (12 atoms): 72 s on 8 vCPUs (AMD EPYC).", "a search for other forms of the cores, with the learned potential PET-MAD, 3 runs (308 to 312 atoms): 365 to 377 s each on 16 vCPUs (Intel Xeon).", "r²SCAN single point of the perfect supercell, with a search for lower electronic states, in the DFT code (336 atoms): 23 s on one H200.", "HSE06 single point of the perfect supercell, with a search for lower electronic states, in the DFT code (336 atoms): 47 s on one H200.", "dielectric-dependent r²SCAN hybrid single point of the perfect supercell, with a search for lower electronic states, in the DFT code (336 atoms): 74 s on one H100.", "r²SCAN relaxations of a clean dipole's atoms and cell, in the DFT code, which lacked memory, which ended unfinished: 896 s on 16 vCPUs (AMD EPYC).", "r²SCAN relaxations of a clean dipole's atoms and cell, in the DFT code (308 atoms): 434 s on 32 vCPUs (AMD EPYC)."]}